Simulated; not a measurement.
{"subject": "Diffusion of F along the coincidence interface of Rh(111) with O-terminated α-quartz SiO2(0001)", "series": ["Solutes and the host's own atoms diffusing along the coincidence interface of Rh(111) with O-terminated α-quartz SiO2(0001), in which the moving element changes", "Diffusion of F along interfaces of Rh (fcc), in which the liner or cap changes"], "method": "Plane-wave PAW r²SCAN, at a cutoff of 570 eV, with no spin–orbit coupling, zero-point energy, tunnelling or entropy. The periodic cell has 160 sites and one defect, 9.7 Å from its images. Its size is fixed, as are the atoms at its second interface, 14.8 Å away through the Rh and 11.1 Å on the other side. The perfect crystal's cell has 108 sites, and meshes that are about as dense. A learned potential proposed the defect's forms and the hops between them, some of several atoms at once, from 4.5 Å into the Rh, where heights are negative, to 1.0 Å beyond the interface. The guest wasn't tried on the sites of the SiO2 or inside that, where it may lie lower. An optimiser of ours then relaxed on r²SCAN's forces the forms that might be lowest, and the forms and saddles of the lowest routes, aiming at 0.03 eV/Å, on 6 k-points and with a Gaussian smearing of 0.25 eV. Those runs had no spin. It passed by those of the host's hops that the potential, corrected by the case's DFT results, put about 0.3 eV or more under their route's top. Hops in which atoms pass from site to site in a ring round the cell were left out. Each relaxed hop was traced from end to end, in steps that move no atom by more than about 1 Å, so a short one may have no points but its ends and its top. No frequencies were calculated. Each energy is a single point on 28 k-points, with a search for lower electronic states, extrapolated from a smearing of 0.15 eV. There the program solves a few k-points and interpolates to the rest, and the search's trials take a coarser mesh. The other methods are such single points on r²SCAN's deciding structures, on 28 k-points, scaled to their own volume of Rh: PBEsol (510 eV, lengths × 0.9943) and RPBE (510 eV, lengths × 1.0142). Lengths, charges and moments are r²SCAN's. A route is a chain of hops that carries F on without end, at least partly along the named direction, and its migration barrier is its highest point over that defect's lowest form. A guest and its vacancy or extra atom travel together, within about half the cell's width, so routes on which they part are left out. Each activation energy counts from the lowest state in its own cell, so where the interface binds the mover it can have a higher one than the crystal and still carry more. An activation energy adds the cost of forming that defect from the lowest state of F in the same cell, with the host's atoms taken from or given to the perfect crystal.", "known_errors": "In random cases without a gap, a second search, twice as hard and on another potential, changed the easiest direction's value by 0.03 eV on average (2% of the mean value), and by over 0.1 eV in 4 of 32, and the other direction's by 0.02 eV on average (1% of the mean value), and by over 0.1 eV in 3 of 32. In tests, mostly of metals' grain boundaries, a new search in a cell of about twice the area changed the easiest direction's value by 0.15 eV on average (8% of the mean value), and by over 0.1 eV in 7 of 12, and the other direction's by 0.13 eV on average (6% of the mean value), and by over 0.1 eV in 3 of 11. One ordered boundary or interface at 0 K isn't a real one, which is more disordered and has many routes.", "lab_check": "This sort missed its lab check, of activation energies along wires' interfaces. Differences between liners or caps were off by 0.39 eV, or 128% of their measured size. Real liners and caps are often amorphous, and ours are crystals.", "clean_interface": {"method": "r²SCAN", "surface_cells_of_wire_and_partner": [13, 4], "angle_between_their_shortest_lattice_vectors_deg": 13.9, "wire_strain_percent": 0, "partner_principal_strains_percent": [-1.5, -1.5], "wire_thickness_A": 14.8, "partner_thickness_A": 11.1, "wire_atoms_in_a_full_layer": 13, "wire_atoms_added_at_the_interface": 1, "wires_outer_layers": [{"atoms": 1, "spacing_from_the_partners_first_layer_A": -0.61}, {"atoms": 13, "spacing_from_the_partners_first_layer_A": 1.71}], "pairs_across_the_interface": {"Rh-O": {"shortest_A": 1.97, "within_2.5_A": {"pairs_per_nm2": 20.9, "mean_A": 2.13}}, "Rh-Si": {"shortest_A": 2.73, "within_3.04_A": {"pairs_per_nm2": 3.7, "mean_A": 2.9}}}, "work_of_parting_one_layer_within_the_wire_J_m2": 4.72, "found_by": "learned potentials' searches over translations and the number of the wire's atoms, with the lowest forms relaxed in r²SCAN. The orientation and termination were chosen, and the interface was kept sharp."}, "doubts": ["Some of these results are doubtful; see the notes after them."], "in_the_perfect_crystal": [{"defect": "F on a site", "searched": {"PET-MAD": {"starts": 5, "forms": 1}, "r²SCAN": {"forms": 1}}, "forms": [{"form": "A", "F": {"neighbours_A": {"Rh": [2.3, 2.32, 2.32]}, "next_atom_beyond_those_A": 2.74, "Voronoi_volume_A3": 13.7, "from_the_nearest_Rh_site_A": 0.54, "Bader_charge_e": -0.68}, "over_the_lowest_form_eV": {"r²SCAN": 0.0}}], "lowest_form_over_the_lowest_state_of_F_here_eV": {"r²SCAN": 0.0, "PBEsol": 0.0, "RPBE": 0.0}}, {"defect": "F in place of Rh, with one Rh vacancy", "searched": {"PET-MAD": {"starts": 24, "forms": 8, "paths": 136}, "r²SCAN": {"forms": 1, "paths": 1}}, "forms": [{"form": "A", "F": {"neighbours_A": {"Rh": [2.29, 2.3, 2.31, 2.32]}, "next_atom_beyond_those_A": 3.01, "Voronoi_volume_A3": 16.3, "from_the_nearest_Rh_site_A": 1.34, "Bader_charge_e": -0.68}, "emptiest_Rh_site_before_it_was_emptied": {"neighbours_A": {"Rh": [2.69, 2.69, 2.69, 2.69, 2.69, 2.69, 2.69, 2.69, 2.69, 2.69, 2.69, 2.69]}, "next_atom_beyond_those_A": 3.8, "Voronoi_volume_A3": 13.7}, "nearest_atom_to_that_site_now_A": 1.34, "F_to_that_A": 1.34, "over_the_lowest_form_eV": {"r²SCAN": 0.0}}], "lowest_form_over_the_lowest_state_of_F_here_eV": {"r²SCAN": 0.72, "PBEsol": 0.96, "RPBE": 0.68}, "main_hops": [{"hop": 1, "between_forms": ["A", "A"], "atoms_that_move_A": [["Rh", 2.65], ["F", 1.34]], "F_at_the_top": {"neighbours_A": {"Rh": [2.11, 2.43, 2.5, 2.51, 2.57, 2.66, 2.73, 2.77, 2.79]}, "next_atom_beyond_those_A": 2.96, "Voronoi_volume_A3": 12.9, "Bader_charge_e": -0.69}, "top_over_its_two_ends_eV": {"r²SCAN": [1.91, 1.91]}, "top_over_the_lowest_form_eV": {"r²SCAN": 1.91}}], "lowest_route_in_any_direction": {"hops_in_a_repeat": 2, "repeat_A": 2.69, "highest_hop": 1, "migration_barrier_eV": {"r²SCAN": 1.91, "PBEsol": 2.0, "RPBE": 1.81}}}, {"defect": "F as an interstitial", "searched": {"PET-MAD": {"starts": 23, "forms": 2, "paths": 8}, "r²SCAN": {"forms": 2, "paths": 1}}, "forms": [{"form": "A", "F": {"neighbours_A": {"Rh": [1.99, 1.99, 1.99, 1.99]}, "next_atom_beyond_those_A": 3.15, "Voronoi_volume_A3": 11.0, "Bader_charge_e": -0.65}, "over_the_lowest_form_eV": {"r²SCAN": 0.0}}, {"form": "B", "F": {"neighbours_A": {"Rh": [2.13, 2.14, 2.14, 2.16, 2.16, 2.17]}, "next_atom_beyond_those_A": 3.24, "Voronoi_volume_A3": 9.9, "Bader_charge_e": -0.7}, "over_the_lowest_form_eV": {"r²SCAN": 1.04}}], "lowest_form_over_the_lowest_state_of_F_here_eV": {"r²SCAN": 1.42, "PBEsol": 1.62, "RPBE": 1.52}, "main_hops": [{"hop": 1, "between_forms": ["A", "B"], "atoms_that_move_A": [["F", 1.67]], "F_at_the_top": {"neighbours_A": {"Rh": [2.13, 2.14, 2.14, 2.16, 2.16, 2.17]}, "next_atom_beyond_those_A": 3.24, "Voronoi_volume_A3": 9.9, "Bader_charge_e": -0.7}, "top": "Its higher end, as no barrier was found between the two.", "top_over_its_two_ends_eV": {"r²SCAN": [1.04, 0.0]}, "top_over_the_lowest_form_eV": {"r²SCAN": 1.04}}], "lowest_route_in_any_direction": {"hops_in_a_repeat": 2, "repeat_A": 2.69, "highest_hop": 1, "migration_barrier_eV": {"r²SCAN": 1.04, "PBEsol": 0.84, "RPBE": 0.8}}}], "structures": {"of": "F as an interstitial, at the interface, relaxed in r²SCAN", "cell_A": [[9.4058, 2.3273, 0.0], [-6.7184, 6.982, 0.0], [1.2485, 0.1723, 25.9086]], "interface_at_z_A": 12.95, "symbols": "Rh Rh Rh Rh Rh Rh Rh Rh Rh Rh Rh Rh Rh Si Si Si Si O O O O O O O O Rh Rh Rh Rh Rh Rh Rh Rh Rh Rh Rh Rh Rh Rh Rh Rh Rh Rh Rh Rh Rh Rh Rh Rh Rh Rh Rh Rh Rh Rh Rh Rh Rh Rh Rh Rh Rh Rh Rh Rh Rh Rh Rh Rh Rh Rh Rh Rh Rh Rh Rh Rh Rh Rh Rh Rh Rh Rh Rh Rh Rh Rh Rh Rh Rh Rh Rh Rh Rh Rh Rh Rh Rh Rh Rh Rh Rh Rh O O O O O O O O Si Si Si Si O O O O O O O O Si Si Si Si O O O O O O O O Si Si Si Si O O O O O O O O Si Si Si Si O O O O O O O O Rh F", "lowest_form_A": [[-2.98, 6.44, 24.56], [2.43, 1.87, 24.94], [1.06, 4.14, 24.84], [-0.33, 6.39, 24.82], [5.12, 1.81, 24.82], [3.71, 4.15, 24.73], [2.33, 6.46, 24.86], [1.05, 8.77, 24.84], [6.4, 4.16, 24.82], [5.03, 6.44, 24.83], [3.72, 8.83, 24.82], [-0.25, 1.8, 24.83], [-1.66, 4.07, 24.86], [6.76, 2.8, 22.11], [3.54, 5.82, 22.06], [2.09, 1.31, 22.21], [-1.37, 5.14, 22.06], [6.55, 1.61, 23.21], [3.37, 4.38, 22.75], [-4.51, 6.91, 23.08], [-1.42, 3.8, 22.94], [-1.53, 6.42, 23.09], [1.36, 2.38, 23.24], [3.61, 6.9, 23.31], [6.4, 4.16, 22.87], [-2.92, 5.53, 1.05], [2.51, 0.88, 1.04], [1.16, 3.21, 1.11], [-0.22, 5.52, 1.03], [-1.55, 7.84, 1.12], [3.82, 3.21, 1.03], [2.48, 5.52, 1.11], [1.15, 7.87, 1.05], [6.52, 3.22, 1.04], [5.14, 5.53, 1.05], [3.84, 7.86, 1.06], [-0.19, 0.86, 1.1], [-1.56, 3.21, 1.1], [-1.56, 4.74, 3.28], [-2.88, 7.07, 3.29], [2.48, 2.42, 3.25], [1.13, 4.75, 3.27], [-0.21, 7.06, 3.25], [5.18, 2.42, 3.27], [3.82, 4.74, 3.25], [2.48, 7.06, 3.29], [7.86, 2.41, 3.24], [6.51, 4.74, 3.26], [-4.24, 4.76, 3.24], [-5.58, 7.07, 3.26], [-0.2, 2.42, 3.26], [-0.21, 3.98, 5.45], [-1.55, 6.3, 5.46], [3.82, 1.64, 5.46], [2.48, 3.97, 5.46], [1.15, 6.31, 5.46], [6.51, 1.65, 5.45], [5.16, 3.98, 5.45], [3.82, 6.3, 5.46], [2.48, 8.63, 5.46], [7.86, 3.97, 5.45], [-2.9, 3.97, 5.46], [-4.24, 6.3, 5.46], [1.14, 1.65, 5.46], [1.13, 3.21, 7.66], [-0.19, 5.54, 7.63], [-1.55, 7.86, 7.66], [3.81, 3.21, 7.65], [2.48, 5.52, 7.69], [1.15, 7.86, 7.65], [6.51, 3.21, 7.66], [5.16, 5.54, 7.64], [3.82, 7.86, 7.67], [-0.21, 0.88, 7.64], [-1.54, 3.2, 7.65], [-2.89, 5.52, 7.65], [2.46, 0.88, 7.67], [2.46, 2.43, 9.9], [1.15, 4.76, 9.9], [-0.21, 7.09, 9.8], [5.15, 2.45, 9.8], [3.78, 4.78, 9.89], [2.45, 7.1, 9.9], [7.83, 2.42, 9.87], [6.49, 4.74, 9.84], [5.17, 7.08, 9.83], [-5.58, 7.07, 9.84], [-0.21, 2.42, 9.86], [-1.52, 4.72, 9.83], [-2.9, 7.08, 9.79], [3.83, 1.63, 11.91], [2.46, 4.02, 12.25], [1.08, 6.42, 12.08], [6.47, 1.71, 11.99], [5.15, 4.03, 11.98], [3.79, 6.37, 11.98], [2.45, 8.66, 12.0], [7.83, 4.01, 12.0], [-2.87, 3.98, 11.91], [-4.17, 6.32, 12.04], [1.15, 1.56, 12.04], [-0.18, 4.0, 12.03], [-1.55, 6.28, 11.89], [5.05, 1.44, 13.69], [1.08, 4.04, 13.8], [9.87, 2.54, 13.69], [6.04, 5.83, 13.71], [0.43, 6.58, 14.14], [3.94, 3.76, 13.74], [-3.64, 6.26, 14.13], [7.96, 4.26, 13.95], [1.1, 5.28, 14.88], [4.4, 2.57, 14.74], [-3.82, 4.67, 14.73], [8.96, 3.34, 14.8], [5.57, 3.08, 15.7], [2.56, 5.6, 15.45], [0.63, 1.83, 15.69], [-2.15, 4.9, 15.41], [0.29, 4.88, 16.21], [3.25, 1.84, 15.6], [5.02, 6.41, 16.14], [8.11, 2.4, 15.84], [6.72, 2.48, 16.66], [3.54, 6.0, 16.66], [1.95, 1.57, 16.55], [-1.22, 4.69, 16.73], [-0.44, 7.98, 17.14], [3.61, 4.7, 17.61], [-4.81, 7.05, 17.18], [-1.36, 3.2, 17.29], [-1.54, 5.78, 17.9], [1.99, 2.6, 17.78], [3.02, 7.26, 17.53], [6.78, 3.39, 17.99], [-0.97, 7.19, 18.46], [2.63, 3.85, 18.56], [3.79, 8.48, 18.27], [7.33, 4.8, 18.54], [-2.16, 7.98, 19.21], [1.41, 4.72, 19.14], [9.34, 2.3, 19.04], [6.15, 5.75, 19.05], [0.26, 7.0, 19.5], [3.52, 3.35, 19.8], [4.83, 7.96, 19.39], [-1.04, 2.26, 19.75], [1.04, 5.82, 20.26], [4.36, 2.12, 20.38], [5.71, 6.84, 20.14], [9.13, 3.27, 20.31], [5.82, 2.61, 20.82], [2.37, 6.31, 21.04], [1.19, 1.28, 20.88], [-2.46, 5.25, 20.87], [0.09, 5.19, 21.39], [3.59, 1.57, 21.69], [4.9, 6.03, 21.26], [8.28, 2.66, 21.54], [-1.68, 6.54, 14.32], [3.97, 7.03, 14.04]], "top_of_the_easiest_route_A": [[-2.98, 6.44, 24.56], [2.43, 1.87, 24.94], [1.06, 4.14, 24.84], [-0.33, 6.39, 24.82], [5.12, 1.81, 24.82], [3.71, 4.15, 24.73], [2.33, 6.46, 24.86], [1.05, 8.77, 24.84], [6.4, 4.16, 24.82], [5.03, 6.44, 24.83], [3.72, 8.83, 24.82], [-0.25, 1.8, 24.83], [-1.66, 4.07, 24.86], [6.76, 2.8, 22.11], [3.54, 5.82, 22.06], [2.09, 1.31, 22.21], [-1.37, 5.14, 22.06], [6.55, 1.61, 23.21], [3.37, 4.38, 22.75], [-4.51, 6.91, 23.08], [-1.42, 3.8, 22.94], [-1.53, 6.42, 23.09], [1.36, 2.38, 23.24], [3.61, 6.9, 23.31], [6.4, 4.16, 22.87], [-2.92, 5.53, 1.05], [2.51, 0.88, 1.04], [1.16, 3.21, 1.11], [-0.21, 5.52, 1.03], [-1.54, 7.84, 1.11], [3.83, 3.21, 1.03], [2.48, 5.52, 1.11], [1.16, 7.87, 1.04], [6.52, 3.22, 1.04], [5.15, 5.53, 1.04], [3.85, 7.86, 1.06], [-0.19, 0.86, 1.1], [-1.56, 3.21, 1.1], [-1.55, 4.74, 3.27], [-2.87, 7.07, 3.28], [2.5, 2.41, 3.25], [1.15, 4.75, 3.26], [-0.2, 7.06, 3.25], [5.19, 2.41, 3.27], [3.84, 4.74, 3.26], [2.49, 7.07, 3.28], [7.87, 2.41, 3.24], [6.53, 4.74, 3.26], [-4.23, 4.76, 3.23], [-5.57, 7.07, 3.25], [-0.19, 2.42, 3.26], [-0.19, 3.98, 5.44], [-1.53, 6.3, 5.46], [3.84, 1.65, 5.46], [2.5, 3.97, 5.45], [1.16, 6.31, 5.45], [6.53, 1.65, 5.45], [5.18, 3.98, 5.45], [3.84, 6.3, 5.46], [2.5, 8.63, 5.46], [7.88, 3.97, 5.45], [-2.89, 3.97, 5.45], [-4.22, 6.3, 5.46], [1.16, 1.65, 5.46], [1.15, 3.22, 7.64], [-0.18, 5.55, 7.62], [-1.53, 7.86, 7.65], [3.84, 3.21, 7.66], [2.5, 5.54, 7.66], [1.16, 7.87, 7.64], [6.54, 3.2, 7.65], [5.19, 5.54, 7.63], [3.84, 7.87, 7.67], [-0.18, 0.88, 7.64], [-1.52, 3.2, 7.65], [-2.87, 5.53, 7.65], [2.49, 0.88, 7.66], [2.52, 2.43, 9.85], [1.19, 4.75, 9.82], [-0.16, 7.08, 9.83], [5.2, 2.43, 9.8], [3.84, 4.77, 9.83], [2.52, 7.09, 9.9], [7.88, 2.42, 9.88], [6.55, 4.75, 9.81], [5.2, 7.11, 9.8], [-5.56, 7.08, 9.88], [-0.18, 2.43, 9.85], [-1.52, 4.75, 9.82], [-2.86, 7.09, 9.83], [3.83, 1.68, 11.96], [2.53, 3.99, 12.18], [1.18, 6.32, 11.97], [6.52, 1.67, 12.0], [5.21, 4.0, 11.88], [3.91, 6.36, 12.02], [2.51, 8.65, 12.05], [7.9, 4.01, 12.01], [-2.85, 4.0, 11.93], [-4.2, 6.35, 12.07], [1.18, 1.66, 11.97], [-0.19, 4.0, 11.98], [-1.53, 6.29, 11.95], [5.06, 1.5, 13.69], [1.04, 4.86, 13.51], [9.41, 1.86, 13.98], [5.4, 6.18, 13.58], [0.16, 7.02, 14.65], [2.89, 2.86, 13.79], [-3.8, 6.32, 14.21], [8.01, 4.17, 13.96], [1.01, 5.71, 14.94], [4.28, 2.59, 14.76], [-3.71, 4.8, 14.84], [8.89, 3.14, 14.85], [5.35, 2.99, 15.94], [2.53, 6.03, 15.34], [0.75, 1.61, 15.47], [-2.11, 4.83, 15.36], [0.36, 4.79, 16.11], [3.4, 1.59, 15.78], [4.92, 6.57, 16.12], [8.01, 2.6, 16.09], [6.59, 2.53, 16.83], [3.46, 6.11, 16.65], [1.97, 1.44, 16.51], [-1.13, 4.63, 16.7], [-0.37, 8.0, 17.31], [3.43, 4.68, 17.39], [-4.86, 6.98, 17.25], [-1.35, 3.16, 17.29], [-1.47, 5.74, 17.83], [1.87, 2.56, 17.68], [2.99, 7.22, 17.72], [6.62, 3.48, 18.14], [-0.96, 7.13, 18.51], [2.58, 3.78, 18.44], [3.73, 8.5, 18.39], [7.28, 4.87, 18.57], [-2.18, 7.86, 19.27], [1.42, 4.65, 19.14], [9.26, 2.38, 19.06], [6.14, 5.92, 18.99], [0.24, 6.92, 19.57], [3.59, 3.3, 19.6], [4.75, 8.04, 19.55], [-1.1, 2.34, 19.81], [1.05, 5.73, 20.28], [4.36, 2.1, 20.34], [5.68, 6.9, 20.18], [9.09, 3.35, 20.33], [5.81, 2.6, 20.83], [2.37, 6.27, 21.03], [1.16, 1.33, 20.88], [-2.45, 5.28, 20.88], [0.11, 5.11, 21.42], [3.57, 1.63, 21.67], [4.92, 6.01, 21.26], [8.28, 2.69, 21.56], [-1.77, 6.67, 14.4], [4.99, 3.92, 13.95]]}, "notes_on_the_results": {"doubts": ["For F as an interstitial, at the interface: the host can rebuild around it into a structure that is 0.42 eV lower in r²SCAN, at the relaxations' settings. That was set aside, so its forms here are only metastable, and a route through rebuilt ones might have a lower top."]}, "run_times": ["search for forms and paths on the learned potential PET-MAD, 26 runs (107 to 161 atoms): 2 to 1,853 s each on 8 vCPUs (AMD EPYC, Intel Xeon).", "search for forms and paths on the learned potential PET-MAD, 2 runs (159 to 161 atoms): 11,073 to 11,306 s each on 16 vCPUs (AMD EPYC).", "r²SCAN relaxations of forms, paths and saddles in the DFT code, 94 runs (159 to 161 atoms): 39 to 6,159 s each on 16 vCPUs (AMD EPYC, Intel Xeon).", "r²SCAN single point, with a search for lower electronic states, in the DFT code, 28 runs (107 to 161 atoms): 44 to 96 s each on one H100.", "PBEsol stresses of the perfect crystal, for its lattice, in the DFT code (1 atoms): 6 s on 16 vCPUs (AMD EPYC).", "PBEsol single point, with a search for lower electronic states, in the DFT code, 14 runs (107 to 161 atoms): 22 to 33 s each on one H100.", "RPBE stresses of the perfect crystal, for its lattice, in the DFT code (1 atoms): 5 s on 16 vCPUs (AMD EPYC).", "RPBE single point, with a search for lower electronic states, in the DFT code, 12 runs (107 to 161 atoms): 24 to 39 s each on one H100.", "RPBE single point, with a search for lower electronic states, in the DFT code (161 atoms): 638 s on 16 vCPUs (Intel Xeon).", "r²SCAN single point, with a search for lower electronic states, in the DFT code, 2 runs (108 to 160 atoms): 765 to 2,771 s each on 16 vCPUs (Intel Xeon).", "RPBE single point, with a search for lower electronic states, in the DFT code (160 atoms): 27 s on one H200.", "r²SCAN relaxations of forms, paths and saddles in the DFT code, 6 runs (107 to 109 atoms): 191 to 1,202 s each on 8 vCPUs (AMD EPYC, Intel Xeon)."]}